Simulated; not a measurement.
{"formula": "InCmSe2", "space_group": "R-3m", "property": "altermagnetism and spin splitting", "method": {"name": "r²SCAN+rVV10", "program": "dft", "known_error": "Its classing of a given order agreed with a second analysis for all 137 antiferromagnets in our tests, so it is as sure as the calculated order and structure."}, "notes": ["These values belong to the calculated collinear order, which may well not be the real one, and another order would have others.", "The values leave out spin–orbit coupling.", "The remaining notes are on the crystal's structure and ground state.", "Nearly all the compounds of Cm from which the hull is built are copies of like elements' compounds, so a missing competing phase is likelier than usual.", "r²SCAN+rVV10 can choose the wrong magnetic order, or give one to a crystal that really has none."], "caution": "The crystal's structure or ground state is in some doubt; see the notes after the results.", "structure": {"cell": {"a": 4.186, "c": 23.036}, "sites": [["In", "3a", 0, 0, 0], ["Cm", "3b", 0, 0, 0.5], ["Se", "6c", 0, 0, 0.2377]], "relaxed_in": "r²SCAN+rVV10", "starting_structure": "a guess, made by putting other elements into another crystal's structure, with its cell estimated from like compounds, by learned potentials and a fit to DFT's volumes"}, "values": {"is_altermagnet": false, "largest_spin_moment_within_a_sphere_μB": 6.75}, "ground_state": {"method": "r²SCAN+rVV10", "program": "dft", "energy_above_hull_meV_per_atom": 69, "magnetic_order": "antiferromagnetic"}, "notes_on_the_results": {"notes": ["In the calculated order, spins are opposed in 2/3 of the Cm–Cm pairs at 4.19 Å. The real crystal's pattern can be another.", "It isn't an altermagnet, since a translation takes one spin's atoms to the other's, which makes the two spins' bands the same at every k-point. None of the orders that were searched is one.", "The remaining notes are on the crystal's structure and ground state.", "In rougher runs, whose k-points may differ, another magnetic order lies only 1.6 meV per Cm above the one that is given, and has a gap in r²SCAN+rVV10 that is about 0.5 eV wider.", "At its size, the gap in r²SCAN+rVV10 is typically 20 to 40% too narrow, by our tests, and can be under half the real one."]}}